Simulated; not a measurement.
{"material": "P6₃/mmc ZrNi₃(10-10) on Pna2₁ ZnGeN₂(100)", "family": "metals on semiconductors and insulators", "design": {"substrate": "ZnGeN2", "film": "ZrNi3", "fit": 1}, "method": "One abrupt interface between two stoichiometric slabs in vacuum, at 0 K, with the film strained to the substrate. Indices are on the axes of each space group's standard setting. Each crystal was relaxed beforehand in r²SCAN+rVV10 in VASP. The learned potential PET-MAD ranked its faces and endings, and with D3 chose the arrangement, and but for magnetic metals and some other magnets set the film's thinning and inner displacements and each slab's far face, which DFT holds as they are. r²SCAN+rVV10 in our DFT code (PAW, 480 eV, dipole correction) relaxed up to 6 Å on each side of the interface, and the same atoms of each slab alone, for up to three pairs of endings. The values are those of the pair with the highest work of separation less the cost of its two cuts, which is the potential's less what the bare slabs gain in DFT. Band edges are those of the unstrained bulk crystals in HSE06, plus any spin–orbit shift from r²SCAN in VASP, lined up by the atoms' potentials in each slab's middle, and followed to the interface along any field there.", "check_against_measurements": {"summary": "The barriers were compared with published measurements on 249 pairs, whatever face was measured and with a pair's two barriers related by its measured gap, and were 0.45 eV off for electrons and 0.53 for holes (root mean square), with the largest misses on wide gaps. Their differences between two substrates under one metal beat predicting none, though for electrons only narrowly without the gaps of over 5 eV, but those between two metals on one substrate didn't: they were 0.44 eV off against 0.38, though 70% of those measured at 0.2 eV or more had the right sign. The works were compared with those of 62 pairs, mostly from liquid drops on ceramics or glass and then raised by 28% (the median by which the solid metals' calculated surface energies exceed their liquids' measured surface tensions), and were 0.76 J/m² too high on average, most of all on nitrides, SiC and diamond, and their differences were worse than predicting none (1.04 against 0.54 J/m²). The dipole is unchecked. Where two metals' barriers were calculated to differ by 0.65 eV or more, the measured difference was typically a third of that, so a ranking of metals is the calculation's, and may not hold in real contacts. The 25 electron barriers that were calculated at 0.6 eV or less, with 1.5 eV or more for holes, were 0.5 eV too low on average. About a fifth of the library was added after this comparison: most of its magnets, ordered alloys and semimetals, every crystal of over 24 atoms, and those with Pr, Nd or a noble gas. Eleven electron barriers with those metals, seven of them Cr's, were then 0.77 eV off, or 0.43 without Cr on BN, which was 2.2 eV too low. Three more were stopped unfinished.", "properties": {"electron barrier": {"bar": "missed, with an error in a change of substrate of 0.63 eV, against a bar of 0.40 and 1.31 for predicting no change", "least_change_taken_as_resolved": "0.65 eV"}, "hole barrier": {"bar": "missed, with an error in a change of substrate of 0.80 eV, against a bar of 0.40 and 1.71 for predicting no change", "least_change_taken_as_resolved": "0.8 eV"}}, "failed": {"a barrier's change between two metals on one substrate": "an error of 0.44 eV, against a bar of 0.40 and 0.38 for predicting no change", "work of separation": "an error in a change of 1.04 J/m², against a bar of 0.45 and 0.54 for predicting no change"}}, "known_limit": "Against measurements of liquid metals on crystals with a gap, this method's works of separation did worse than predicting no change. They are those of ideal, clean faces, and can be many times the measured ones, above all on diamond, SiC and nitrides.", "warnings": ["Nothing tests how far the two crystals would react in time, or whether this interface could be grown. Other faces, endings or oxygen contents can give very different values."], "substrate": {"formula": "ZnGeN2", "space_group": "Pna2_1", "lattice_lengths_A": [5.439, 6.42, 5.182], "face": "(100)", "cells_in_the_ending": 1, "outer_planes_before_relaxing": "ZnGeN₂, ZnGeN₂ at 1.0 Å, ZnGeN₂ at 2.8 Å", "on_the_relaxed_bare_face": "each element's outermost atom lies at a depth of 0.0 Å for N, 0.3 Å for Zn and 0.5 Å for Ge", "hse06_gap_eV": 3.26, "r2scan_rvv10_gap_without_spin_orbit_coupling_eV": 2.27, "spin_orbit_coupling_included": true, "bare_ionisation_energy_eV": 6.77, "bare_electron_affinity_eV": 3.5}, "film": {"formula": "ZrNi3", "space_group": "P6_3/mmc", "lattice_lengths_A": [5.248, 5.248, 4.263], "face": "(10-10)", "cells_in_the_ending": 1, "outer_planes_before_relaxing": "ZrNi, Ni₂ at 0.8 Å, Ni₂ at 2.2 Å, ZrNi at 3.0 Å", "on_the_relaxed_bare_face": "each element's outermost atom lies at a depth of 0.0 Å for Zr and 0.2 Å for Ni", "note": "The lattice lengths are the unstrained crystal's, and the bare levels the strained film's.", "bare_work_function_eV": 3.94}, "fit": "3 cells of ZrNi₃(10-10) on 2 of ZnGeN₂(100), with [1-210] along [001], in 66.5 Å² and 184 atoms; the film is strained by +0.4% and −1.3% in the plane and +0.4% along its normal", "values": {"electron_barrier_eV": 1.64, "hole_barrier_eV": 1.63, "work_of_separation_J_per_m2": 3.26, "shortest_distance_across_A": 2.05, "interface_dipole_eV": -1.2}, "standard_errors": {}, "definitions": {"electron_barrier_eV": "The substrate's conduction edge less the Fermi level.", "hole_barrier_eV": "The Fermi level less the substrate's valence edge.", "work_of_separation_J_per_m2": "The energy to part the interface into two relaxed slabs, with the film still strained.", "shortest_distance_across_A": "The shortest distance between an atom of the substrate and one of the film.", "interface_dipole_eV": "How far joining raises the film's levels against the substrate's, from where a common vacuum level puts them."}, "search": ["the learned potential PET-MAD, with D3's dispersion, relaxed 32 placings of 2 pairs of endings, and has a work of separation of 3.34 J/m² for this one", "ZnGeN₂ ends, before relaxing and in one cell of its face, in ZnGeN₂, ZnGeN₂ at 1.0 Å, ZnGeN₂ at 2.8 Å", "ZrNi₃ ends, before relaxing and in one cell of its face, in ZrNi, Ni₂ at 0.8 Å, Ni₂ at 2.2 Å, ZrNi at 3.0 Å"], "other_endings": ["in the same DFT with ZrNi₃ ending in Ni₂, ZrNi at 0.8 Å, ZrNi at 2.4 Å, which ranks 0.24 J/m² behind: electron barrier 1.13 eV, hole barrier 2.13 eV, dipole +0.28 eV and work of separation 3.07 J/m², with a bare work function of 4.92 eV for ZrNi₃ and Ni–N nearest across (its joined cell's furthest atom, of N, moved 0.44 Å)"], "bonding": "shortest distance across 2.05 Å (Zr–N, the film's atom first); contacts within 1.17 times their covalent radii and 0.7 Å of both atoms' shortest: Zr–N 6.0 per nm² at 2.05–2.33 Å, Ni–Ge 3.0 per nm² at 2.28–2.40 Å, Ni–Zn 4.5 per nm² at 2.47–2.77 Å, Zr–Zn 1.5 per nm² at 2.76 Å", "structure": {"cell_A": [[5.182, 0.0, 0.0], [0.0, 12.84, 0.0], [0.0, 0.0, 44.8]], "symbols": "N Zn Ge N N Ge Zn N N Zn Ge N N Ge Zn N N Zn Ge N N Ge Zn N N Zn Ge N N Ge Zn N N Zn Ge N N Ge Zn N N Zn Ge N N Ge Zn N N Zn Ge N N Ge Zn N N Zn Ge N N Ge Zn N N Zn Ge N N Ge Zn N N Zn Ge N N Ge Zn N N Zn Ge N N Ge Zn N N Zn Ge N N Ge Zn N N Zn Ge N N Ge Zn N N Zn Ge N N Ge Zn N Zr Ni Ni Ni Ni Ni Ni Zr Zr Ni Ni Ni Ni Ni Ni Zr Zr Ni Ni Ni Ni Ni Ni Zr Zr Ni Ni Ni Ni Ni Ni Zr Zr Ni Ni Ni Ni Ni Ni Zr Zr Ni Ni Ni Ni Ni Ni Zr Zr Ni Ni Ni Ni Ni Ni Zr Zr Ni Ni Ni Ni Ni Ni Zr Zr Ni Ni Ni Ni Ni Ni Zr", "substrate_atoms": 112, "positions_from_the_learned_potential_A": [[0.56, 5.56, 6.68], [2.41, 5.64, 6.97], [2.47, 2.46, 7.18], [0.74, 2.5, 6.94], [3.35, 3.98, 7.53], [0.04, 4.11, 7.56], [0.0, 0.76, 7.58], [3.17, 0.9, 7.77], [0.54, 4.1, 9.42], [2.57, 4.03, 9.56], [2.58, 0.79, 9.59], [0.73, 0.71, 9.61], [3.34, 5.7, 10.32], [0.02, 5.6, 10.36], [0.01, 2.41, 10.4], [3.15, 2.32, 10.48], [0.56, 5.52, 12.15], [2.6, 5.62, 12.22], [2.59, 2.41, 12.26], [0.73, 2.5, 12.32], [3.32, 3.92, 13.04], [5.18, 4.01, 13.1], [0.0, 0.8, 13.13], [3.15, 0.9, 13.21], [0.56, 4.11, 14.87], [2.6, 4.01, 14.94], [2.59, 0.8, 14.98], [0.73, 0.71, 15.04], [3.32, 5.71, 15.76], [5.18, 5.62, 15.82], [0.0, 2.41, 15.85], [3.15, 2.31, 15.93], [0.56, 5.52, 17.59], [2.6, 5.62, 17.66], [2.59, 2.41, 17.7], [0.73, 2.5, 17.76], [3.32, 3.92, 18.48], [5.18, 4.01, 18.53], [0.0, 0.8, 18.57], [3.15, 0.9, 18.65], [0.56, 4.1, 20.31], [2.59, 4.01, 20.4], [2.58, 0.81, 20.39], [0.73, 0.71, 20.45], [3.32, 5.71, 21.22], [0.0, 5.6, 21.28], [0.0, 2.39, 21.29], [3.15, 2.29, 21.36], [0.57, 5.47, 23.06], [2.6, 5.6, 23.15], [2.59, 2.26, 23.12], [0.73, 2.41, 23.18], [3.33, 3.81, 23.87], [0.08, 3.94, 24.06], [0.03, 0.75, 24.16], [3.12, 0.77, 24.12], [0.56, 11.98, 6.68], [2.41, 12.06, 6.97], [2.47, 8.88, 7.18], [0.74, 8.92, 6.94], [3.35, 10.39, 7.53], [0.04, 10.53, 7.56], [0.0, 7.18, 7.58], [3.17, 7.32, 7.77], [0.54, 10.51, 9.42], [2.57, 10.45, 9.56], [2.58, 7.21, 9.59], [0.73, 7.13, 9.61], [3.34, 12.12, 10.32], [0.02, 12.02, 10.36], [0.01, 8.83, 10.4], [3.15, 8.74, 10.48], [0.56, 11.94, 12.15], [2.6, 12.04, 12.22], [2.59, 8.83, 12.26], [0.73, 8.92, 12.32], [3.32, 10.34, 13.04], [5.18, 10.43, 13.1], [0.0, 7.22, 13.13], [3.15, 7.32, 13.21], [0.56, 10.53, 14.87], [2.6, 10.43, 14.94], [2.59, 7.22, 14.98], [0.73, 7.13, 15.04], [3.32, 12.13, 15.76], [5.18, 12.04, 15.82], [0.0, 8.83, 15.85], [3.15, 8.73, 15.93], [0.56, 11.94, 17.59], [2.6, 12.04, 17.66], [2.59, 8.83, 17.7], [0.73, 8.92, 17.76], [3.32, 10.34, 18.48], [5.18, 10.43, 18.53], [0.0, 7.22, 18.57], [3.15, 7.32, 18.65], [0.56, 10.52, 20.3], [2.58, 10.42, 20.34], [2.6, 7.23, 20.44], [0.73, 7.13, 20.51], [3.34, 12.13, 21.1], [0.0, 12.03, 21.22], [0.0, 8.85, 21.34], [3.14, 8.78, 21.35], [0.57, 11.96, 22.98], [2.56, 12.02, 22.88], [2.6, 8.91, 23.13], [0.73, 8.98, 23.26], [3.32, 10.45, 23.94], [0.06, 10.53, 24.13], [0.04, 7.19, 24.02], [3.18, 7.37, 23.96], [2.97, 1.3, 38.12], [0.38, 1.3, 37.93], [4.37, 3.44, 37.38], [1.57, 3.44, 37.38], [1.62, 1.3, 35.91], [4.32, 1.3, 35.91], [0.38, 3.44, 35.21], [2.97, 3.44, 35.17], [0.38, 1.3, 33.6], [2.97, 1.3, 33.52], [1.75, 3.44, 32.81], [4.18, 3.44, 32.81], [4.18, 1.3, 31.39], [1.75, 1.3, 31.39], [2.97, 3.42, 30.69], [0.38, 3.42, 30.59], [2.97, 1.26, 28.99], [0.38, 1.28, 28.9], [4.32, 3.42, 28.3], [1.62, 3.42, 28.31], [1.56, 1.3, 26.77], [4.38, 1.3, 26.76], [0.41, 3.52, 26.29], [2.99, 3.53, 25.98], [2.97, 5.58, 38.12], [0.38, 5.58, 37.93], [4.37, 7.72, 37.38], [1.57, 7.72, 37.38], [1.62, 5.58, 35.91], [4.32, 5.58, 35.91], [0.38, 7.72, 35.21], [2.97, 7.72, 35.17], [0.38, 5.58, 33.6], [2.97, 5.58, 33.52], [1.75, 7.72, 32.81], [4.18, 7.72, 32.81], [4.18, 5.58, 31.39], [1.75, 5.58, 31.39], [2.97, 7.73, 30.69], [0.38, 7.73, 30.61], [2.97, 5.57, 29.05], [0.38, 5.57, 29.04], [4.3, 7.74, 28.36], [1.63, 7.73, 28.37], [1.57, 5.6, 26.89], [4.37, 5.6, 26.89], [0.38, 7.74, 26.4], [2.96, 7.64, 25.99], [2.97, 9.86, 38.12], [0.38, 9.86, 37.93], [4.37, 12.0, 37.38], [1.57, 12.0, 37.38], [1.62, 9.86, 35.91], [4.32, 9.86, 35.91], [0.38, 12.0, 35.21], [2.97, 12.0, 35.17], [0.38, 9.86, 33.6], [2.97, 9.86, 33.52], [1.75, 12.0, 32.81], [4.18, 12.0, 32.81], [4.18, 9.86, 31.39], [1.75, 9.86, 31.39], [2.97, 12.01, 30.69], [0.38, 12.01, 30.52], [2.96, 9.91, 29.03], [0.37, 9.88, 28.96], [4.31, 12.01, 28.15], [1.62, 12.01, 28.15], [1.58, 9.84, 26.83], [4.35, 9.84, 26.82], [0.39, 11.88, 26.11], [2.97, 12.05, 25.61]], "relaxed_positions_A": [[0.56, 5.56, 6.68], [2.41, 5.64, 6.97], [2.47, 2.46, 7.18], [0.74, 2.5, 6.94], [3.35, 3.98, 7.53], [0.04, 4.11, 7.56], [0.0, 0.76, 7.58], [3.17, 0.9, 7.77], [0.54, 4.1, 9.42], [2.57, 4.03, 9.56], [2.58, 0.79, 9.59], [0.73, 0.71, 9.61], [3.34, 5.7, 10.32], [0.02, 5.6, 10.36], [0.01, 2.41, 10.4], [3.15, 2.32, 10.48], [0.56, 5.52, 12.15], [2.6, 5.62, 12.22], [2.59, 2.41, 12.26], [0.73, 2.5, 12.32], [3.32, 3.92, 13.04], [5.18, 4.01, 13.1], [0.0, 0.8, 13.13], [3.15, 0.9, 13.21], [0.56, 4.11, 14.87], [2.6, 4.01, 14.94], [2.59, 0.8, 14.98], [0.73, 0.71, 15.04], [3.32, 5.71, 15.76], [5.18, 5.62, 15.82], [0.0, 2.41, 15.85], [3.15, 2.31, 15.93], [0.56, 5.52, 17.59], [2.6, 5.62, 17.66], [2.59, 2.41, 17.7], [0.73, 2.5, 17.76], [3.32, 3.92, 18.48], [5.18, 4.01, 18.53], [0.0, 0.8, 18.57], [3.15, 0.9, 18.65], [0.56, 4.1, 20.31], [2.59, 4.01, 20.4], [2.58, 0.81, 20.39], [0.73, 0.71, 20.45], [3.32, 5.71, 21.22], [0.0, 5.6, 21.28], [-0.01, 2.39, 21.3], [3.14, 2.29, 21.36], [0.56, 5.47, 23.06], [2.6, 5.6, 23.15], [2.58, 2.27, 23.13], [0.72, 2.4, 23.18], [3.32, 3.81, 23.88], [0.08, 3.94, 24.07], [0.04, 0.75, 24.19], [3.11, 0.77, 24.13], [0.56, 11.98, 6.68], [2.41, 12.06, 6.97], [2.47, 8.88, 7.18], [0.74, 8.92, 6.94], [3.35, 10.39, 7.53], [0.04, 10.53, 7.56], [0.0, 7.18, 7.58], [3.17, 7.32, 7.77], [0.54, 10.51, 9.42], [2.57, 10.45, 9.56], [2.58, 7.21, 9.59], [0.73, 7.13, 9.61], [3.34, 12.12, 10.32], [0.02, 12.02, 10.36], [0.01, 8.83, 10.4], [3.15, 8.74, 10.48], [0.56, 11.94, 12.15], [2.6, 12.04, 12.22], [2.59, 8.83, 12.26], [0.73, 8.92, 12.32], [3.32, 10.34, 13.04], [5.18, 10.43, 13.1], [0.0, 7.22, 13.13], [3.15, 7.32, 13.21], [0.56, 10.53, 14.87], [2.6, 10.43, 14.94], [2.59, 7.22, 14.98], [0.73, 7.13, 15.04], [3.32, 12.13, 15.76], [5.18, 12.04, 15.82], [0.0, 8.83, 15.85], [3.15, 8.73, 15.93], [0.56, 11.94, 17.59], [2.6, 12.04, 17.66], [2.59, 8.83, 17.7], [0.73, 8.92, 17.76], [3.32, 10.34, 18.48], [5.18, 10.43, 18.53], [0.0, 7.22, 18.57], [3.15, 7.32, 18.65], [0.55, 10.52, 20.3], [2.58, 10.42, 20.34], [2.59, 7.24, 20.44], [0.73, 7.14, 20.52], [3.33, 12.13, 21.1], [-0.0, 12.04, 21.23], [-0.0, 8.85, 21.35], [3.14, 8.78, 21.37], [0.57, 11.96, 22.97], [2.55, 12.02, 22.89], [2.59, 8.92, 23.15], [0.72, 8.99, 23.28], [3.32, 10.46, 23.96], [0.06, 10.55, 24.15], [0.03, 7.19, 23.99], [3.17, 7.37, 23.98], [2.98, 1.3, 38.12], [0.39, 1.3, 37.94], [4.38, 3.44, 37.39], [1.58, 3.44, 37.39], [1.63, 1.3, 35.92], [4.33, 1.3, 35.92], [0.39, 3.44, 35.21], [2.98, 3.44, 35.18], [0.39, 1.3, 33.61], [2.98, 1.3, 33.52], [1.76, 3.43, 32.81], [4.19, 3.44, 32.81], [4.19, 1.3, 31.4], [1.76, 1.29, 31.4], [2.98, 3.42, 30.69], [0.39, 3.43, 30.58], [2.98, 1.27, 29.0], [0.39, 1.28, 28.94], [4.34, 3.42, 28.3], [1.64, 3.42, 28.31], [1.57, 1.3, 26.77], [4.39, 1.31, 26.77], [0.42, 3.52, 26.29], [2.99, 3.53, 25.98], [2.98, 5.58, 38.12], [0.39, 5.58, 37.94], [4.38, 7.72, 37.39], [1.58, 7.72, 37.39], [1.63, 5.58, 35.92], [4.33, 5.58, 35.92], [0.39, 7.72, 35.21], [2.98, 7.72, 35.18], [0.39, 5.58, 33.61], [2.98, 5.58, 33.52], [1.76, 7.71, 32.81], [4.19, 7.72, 32.81], [4.19, 5.58, 31.4], [1.76, 5.57, 31.4], [2.98, 7.73, 30.69], [0.39, 7.72, 30.61], [2.98, 5.57, 29.06], [0.39, 5.57, 29.03], [4.32, 7.73, 28.34], [1.64, 7.73, 28.36], [1.58, 5.59, 26.89], [4.39, 5.59, 26.88], [0.4, 7.73, 26.37], [2.98, 7.62, 26.0], [2.98, 9.86, 38.12], [0.39, 9.86, 37.94], [4.38, 12.0, 37.39], [1.58, 12.0, 37.39], [1.63, 9.86, 35.92], [4.33, 9.86, 35.92], [0.39, 12.0, 35.21], [2.98, 12.0, 35.18], [0.39, 9.86, 33.61], [2.98, 9.86, 33.52], [1.76, 11.99, 32.81], [4.19, 12.0, 32.81], [4.19, 9.86, 31.4], [1.76, 9.85, 31.4], [2.98, 12.0, 30.69], [0.39, 12.0, 30.53], [2.98, 9.89, 29.03], [0.39, 9.88, 28.97], [4.33, 12.0, 28.15], [1.64, 12.0, 28.15], [1.59, 9.83, 26.83], [4.38, 9.83, 26.82], [0.4, 11.88, 26.11], [2.98, 12.06, 25.61]], "largest_force_eV_per_A": 0.035}, "run_times": ["structure search with the learned potential PET-MAD and D3 (184 atoms): 464 s on 16 vCPUs (AMD EPYC).", "r²SCAN+rVV10 potentials and edges of a bulk crystal in our DFT code (16 atoms): 10 s on 16 vCPUs (AMD EPYC).", "HSE06 band edges of a bulk crystal in our DFT code (16 atoms): 16 s on 16 vCPUs (AMD EPYC).", "r²SCAN+rVV10 relaxation of a slab in our DFT code, 5 runs (72 to 184 atoms): 111 to 1,550 s each on 16 vCPUs (Intel Xeon).", "r²SCAN+rVV10 single point of a slab in our DFT code, 2 runs (184 atoms): 497 to 820 s each on 60 vCPUs (AMD EPYC, Intel Xeon).", "r²SCAN+rVV10 single point of a slab in our DFT code, 3 runs (72 to 112 atoms): 197 to 281 s each on 16 vCPUs (Intel Xeon)."]}